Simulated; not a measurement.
{"property": "energy of slip along a plane", "host": "RhAl", "host_structure": "B2", "slip": "slip by 1/2[1 -1 1] on (1 1 0)", "condition": "−3% of normal strain", "series": ["The slip by 1/2[1 -1 1] on (1 1 0) in B2 RhAl, by normal strain"], "definition": "It's the generalised stacking-fault energy: the excess over the perfect crystal, for each unit of area, as the crystal above a plane slips on that below. Its highest value is the unstable fault energy, and isn't a dislocation's Peierls barrier. On the straight path the atoms and the cell relax only along the normal. No atom relaxes along the vector, and the plane keeps its smallest cell, so a lower route may exist. The strain lies along the normal, with the plane's lattice held. Every functional's energy is at r²SCAN's constant normal stress, and counts the work done against that, which is most of the strain's effect, so their agreement on it says little.", "method": "r²SCAN, with plane waves and PAW, in a leaning periodic cell of 22 atoms with no vacuum, and one slip plane in its 22 Å. The learned potential PET-MAD mapped 99 shifts, up to 0.9 Å to either side of the straight path, in the unstrained neutral crystal. It found no route over 4% lower, and r²SCAN's top fell by under 2% when it was shaken and freed sideways. The plane waves faded out smoothly about a cutoff of 450 eV, with Gaussian smearing of 0.2 eV, and energies are taken to zero width. It was relaxed on 11×8×1 (generalised) k-points, and its energy is on 19×13×2 (generalised). The DFT code's search for lower electronic states ran on each final structure, and included magnetic ones. PBEsol, RPBE and LDA repeated the highest points and the end as single points on r²SCAN's structures, at 360, 360 and 360 eV. The structures were scaled by 0.998 for PBEsol, 1.014 for RPBE and 0.990 for LDA, which brings the pure host to that functional's own volume. There is no spin–orbit coupling, and no vibration or temperature. Neighbours are listed out to 3.15 Å, or to 1.22 times the nearest one's distance if that is more.", "known_errors": "The energy of slip hasn't been checked against measurements. Cells half as long again moved six curves' tops by 0.3% on average. A search on a wider grid, with about four times the points, found no lower unbroken path for any of 20 curves drawn at random. The effect of strain or of carriers hasn't been checked against measurements.", "geometry_r2SCAN": {"vector_in_the_printed_cells_ang": [-1.489, -2.106, 0.0], "its_length_ang": 2.58, "gap_between_the_atomic_planes_ang": 2.043}, "straight_path": {"highest_energy_mJ_per_m2": {"r2SCAN": 1673, "PBEsol": 1634, "RPBE": 1503, "LDA": 1686}, "agreement": "The methods agree on the sign. They span 183, or 11% of their mean size.", "its_share_of_the_vector": 1.0, "remark": "The energy rises to the end, so no barrier holds the fault there.", "steepest_slope_r2SCAN_GPa": 16.73, "curve_r2SCAN": {"share_of_the_vector": [0.1, 0.2, 0.3, 0.4, 0.5, 0.6, 0.7, 0.8, 0.9, 1.0], "energy_mJ_per_m2": [192, 602, 969, 1242, 1417, 1520, 1586, 1632, 1662, 1673], "restoring_stress_GPa": [13.35, 16.04, 12.66, 8.78, 5.28, 3.09, 2.0, 1.38, 0.73, 0.0], "expansion_along_the_normal_ang": [0.03, 0.09, 0.16, 0.21, 0.24, 0.26, 0.27, 0.27, 0.27, 0.26], "shortest_distance_across_the_plane_ang": ["Al–Rh 2.48", "Rh–Al 2.48", "Al–Rh 2.52", "Al–Rh 2.57", "Al–Al 2.58", "Al–Al 2.57", "Al–Al 2.57", "Al–Al 2.59", "Al–Al 2.64", "Al–Al 2.71"]}, "at_the_highest_point_r2SCAN": {"on_the_coarser_mesh_mJ_per_m2": 1664, "nearest_inequivalent_atoms": [{"element": "Al", "height_ang": -3.2, "neighbours_ang": "2 Rh at 2.466, 2 Rh at 2.563, 4 Rh at 2.580, 2 Al at 2.927, 2 Al at 2.954, 2 Al at 2.979", "bader_charge_e": 2.2}, {"element": "Al", "height_ang": -1.16, "neighbours_ang": "2 Rh at 2.574, 4 Rh at 2.581, 2 Al at 2.709, 2 Al at 2.927, 2 Al at 2.979, 2 Rh at 3.140", "bader_charge_e": 1.79}, {"element": "Al", "height_ang": 1.1, "neighbours_ang": "2 Rh at 2.574, 4 Rh at 2.581, 2 Al at 2.709, 2 Al at 2.927, 2 Al at 2.979, 2 Rh at 3.140", "bader_charge_e": 1.79}, {"element": "Rh", "height_ang": 1.16, "neighbours_ang": "2 Al at 2.466, 4 Al at 2.581, 2 Rh at 2.822, 2 Rh at 2.927, 2 Rh at 2.979, 2 Al at 3.140", "bader_charge_e": -1.99}, {"element": "Al", "height_ang": 3.13, "neighbours_ang": "2 Rh at 2.466, 2 Rh at 2.563, 4 Rh at 2.580, 2 Al at 2.927, 2 Al at 2.954, 2 Al at 2.979", "bader_charge_e": 2.2}, {"element": "Rh", "height_ang": 3.2, "neighbours_ang": "2 Al at 2.497, 2 Al at 2.574, 4 Al at 2.580, 2 Rh at 2.918, 2 Rh at 2.927, 2 Rh at 2.979", "bader_charge_e": -2.1}], "cell_ang": [[2.979, 0.0, 0.0], [0.0, 4.213, 0.0], [-1.489, 0.0, 22.736]], "atoms_ang": ["Rh 0.000 2.106 0.876", "Al 1.489 0.000 0.879", "Rh 0.000 0.000 2.913", "Al 1.489 2.106 2.928", "Rh 0.000 2.106 4.954", "Al 1.489 0.000 4.969", "Rh 0.000 0.000 6.973", "Al 1.489 2.106 7.039", "Rh 0.000 2.106 9.005", "Al 1.489 0.000 9.072", "Rh 1.489 2.106 11.402", "Al 0.000 0.000 11.335", "Rh 1.489 0.000 13.434", "Al 0.000 2.106 13.368", "Rh 1.489 2.106 15.453", "Al 0.000 0.000 15.438", "Rh 1.489 0.000 17.494", "Al 0.000 2.106 17.479", "Rh 1.489 2.106 19.531", "Al 0.000 0.000 19.528", "Rh 1.489 0.000 21.571", "Al 0.000 2.106 21.571"]}}, "energy_at_the_straight_path's_end_mJ_per_m2": {"r2SCAN": 1673, "PBEsol": 1634, "RPBE": 1503, "LDA": 1686}, "perfect_crystal_r2SCAN": {"space_group": "Pm-3m (221)", "unstrained_cell_to_which_the_indices_refer": {"a_ang": 2.979, "b_ang": 2.979, "c_ang": 2.979, "alpha": 90.0, "beta": 90.0, "gamma": 90.0}, "bulk_modulus_at_fixed_shape_and_sites_GPa": 213, "stress_xx_yy_zz_GPa_tension_positive": [-5.2, -4.1, -12.2], "atoms": [{"element": "Rh", "neighbours_ang": "4 Al at 2.528, 4 Al at 2.580, 4 Rh at 2.934, 2 Rh at 2.979", "bader_charge_e": -2.19}, {"element": "Al", "neighbours_ang": "4 Rh at 2.528, 4 Rh at 2.580, 4 Al at 2.934, 2 Al at 2.979", "bader_charge_e": 2.19}]}, "run_times": ["r²SCAN relaxation of the perfect crystal, in the DFT code (2 atoms): 13 s on 8 vCPUs (AMD EPYC).", "a search of paths of slip on the learned potential PET-MAD (12 atoms): 23 s on 16 vCPUs (AMD EPYC).", "r²SCAN single points of the perfect crystal, in the DFT code (22 atoms): 359 s on 8 vCPUs (AMD EPYC).", "r²SCAN relaxations and single points along a slip, in the DFT code, 2 runs (22 atoms): 371 to 2,549 s each on 16 vCPUs (Intel Xeon, Intel Xeon 6975P-C).", "PBEsol search for the perfect crystal's volume, in the DFT code (2 atoms): 5 s on 8 vCPUs (AMD EPYC).", "PBEsol single points on r²SCAN's structures, in the DFT code (22 atoms): 157 s on 16 vCPUs (Intel Xeon).", "RPBE search for the perfect crystal's volume, in the DFT code (2 atoms): 7 s on 8 vCPUs (AMD EPYC).", "RPBE single points on r²SCAN's structures, in the DFT code (22 atoms): 138 s on 16 vCPUs (AMD EPYC).", "LDA search for the perfect crystal's volume, in the DFT code (2 atoms): 5 s on 8 vCPUs (AMD EPYC).", "LDA single points on r²SCAN's structures, in the DFT code (22 atoms): 208 s on 16 vCPUs (Intel Xeon)."]}